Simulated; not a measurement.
{"formula": "Sc8PtCu2", "space_group": "C2/m", "property": "magnetic ground state among collinear orders", "method": {"name": "r²SCAN", "program": "dft", "known_error": "On metals with no moment on V to Ni or in an f shell in our tests, it told rightly whether a magnet has a net moment or is an antiferromagnet in 4 of 7, gave moments to 7 of 18 that have no magnetic order, and made weak magnets' moments several times too large. Its competing phases and elements may have used any of our builds. Put on one zero, their energies agreed within 0.13 meV per atom in nine of ten, but about one magnetic run in fifty ended in another state."}, "notes": ["The moments are spins alone, and a site's is that within a sphere whose radius is about 0.4 of its atom's shortest bond.", "A label such as Sc1 counts that element's sites, in the structure's order.", "The values with spin–orbit coupling rest on a further run, with no atom moved and the spins started along c. All the others leave it out.", "r²SCAN can give a metal moments that are too large, or that the real one lacks, and can choose the wrong order."], "caution": "Some of these results are doubtful; see the notes after them.", "values": {"magnetic_order": "antiferromagnetic", "kind_of_order_is_decided_in_this_method": false, "net_moment_μB_per_formula_unit": 0.0, "site_moments_μB": {"Sc1": [0.2, -0.2], "Sc4": [0.08, -0.08], "Pt": [0.04, -0.04]}, "with_spin_orbit": {"sizes_of_spin_moments_μB": {"Sc": {"from": 0.0, "to": 0.2}}}, "without_it_on_the_same_k_points": {"sizes_of_spin_moments_μB": {"Sc": {"from": 0.01, "to": 0.19}}}, "list_of_orders": [{"order": "the ground state's order (spins opposed in none of the Sc1–Sc1 pairs at 4.74 Å, all at 5.39 Å, none at 5.51 Å and none at 7.27 Å)", "energy_meV_per_magnetic_atom": -2.4}, {"order": "parallel spins", "energy_meV_per_magnetic_atom": 0}, {"order": "spins opposed in none of the Sc1–Sc1 pairs at 4.74 Å, none at 5.39 Å, all at 5.51 Å and all at 7.27 Å", "energy_meV_per_magnetic_atom": 3.6}, {"order": "spins opposed in none of the Sc1–Sc1 pairs at 4.74 Å, all at 5.39 Å, all at 5.51 Å and all at 7.27 Å", "energy_meV_per_magnetic_atom": 4.3}]}, "structure": {"cell": {"a": 15.925, "b": 4.735, "c": 6.305, "beta": 108.71}, "sites": [["Sc", "4i", 0.0932, 0, 0.4512], ["Sc", "4i", 0.1705, 0, 0.9766], ["Sc", "4i", 0.3036, 0, 0.6864], ["Sc", "4i", 0.4694, 0, 0.2177], ["Pt", "2a", 0, 0, 0], ["Cu", "4i", 0.3186, 0, 0.2934]], "relaxed_in": "r²SCAN", "starting_structure": "a guess, made by putting other elements into a known structure and scaling its cell"}, "ground_state": {"method": "r²SCAN", "program": "dft", "energy_above_hull_meV_per_atom": 16}, "notes_on_the_results": {"notes": ["By their coarse meshes of k-points, the list's energies can be several meV off.", "The magnetic order is undecided, since the lowest states are too close to rank with confidence. One of them has a net moment of 1.3 μB per formula unit, and the values are for another. Spins are parallel out to 4.73 Å, and opposed in all of the Sc1–Sc1 pairs at 5.38 Å and in none at 5.51 Å. The spins form alternating (101) layers, 2.5 Å apart.", "This is the lowest state found from 14 collinear starts. The list's distances and energies, per magnetic atom, are from rougher runs with fewer k-points, on the structure relaxed from parallel spins. With the two compared states relaxed and with the full k-points, this state lies 2.7 meV per magnetic atom below parallel spins. The list leaves out further states, from +7.8 up. The atoms that count as magnetic here are 1/4 of the Sc."]}}